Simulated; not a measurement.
{"series": "Nb clusters on bare GaAs(110)", "what_changes": "the number of atoms", "about": "These values are gathered from the members' own records, and the series may have further members that aren't given here. A pair of members is compared in the methods that have both. The methods disagree on it if two put it in opposite orders, each by more than any stated margin, and it's otherwise too close to tell if one is within that margin. Signs are counted likewise. A percentage is null where the mean size is within the margin. Agreement between methods doesn't show that they're right.", "quantities": [{"quantity": "heaped less flat, for the whole cluster (positive if flat is lower), in eV", "methods_and_checks": ["Slab DFT in our DFT code, on the lowest flat and heaped clusters that a search with learned potentials and DFT found. Each semilocal method relaxed those, and any hybrid's or VASP's values are single points. A positive binding is a gain. One that breaks or much stretches a bond of the slab counts as reacted, and is used only where no other was found, or where most clusters react. A cluster is heaped if an atom sits on top of others, or stands over 1.2 Å above one and clearly further from the slab, so an upright one counts. Any other is called flat, and can be tilted, puckered or even three-dimensional. Either may be a saddle. This method missed our own marks against measurements. In r²SCAN+rVV10, dimers' binding on metals had a median error of 47% (0.09 eV; always guessing the measured median gives 34%), too strong in 6 of 14, with the right sign in 10 of 11 changes over 0.1 eV. Lone atoms' binding, nearly all on metals, had a median error of 26% (0.53 eV; always guessing the measured median gives 15%), too strong in 21 of 26, with the right sign in 48 of 62 changes over 0.1 eV. Whether the flat cluster of six is the lower gave the observed wetting in 50 of 59 pairs, and wrongly said 'wets' in 9 and 'does not wet' in 0, while guessing that metals alone are wetted gets 50. No nitride, silica or passivated face was among these. The search can miss a form's lowest cluster, and the slab, its mesh or a sheet's cell can be too small. A search of twice the effort from another seed, on 25 random pairs whose surface mostly stays intact, ended over 0.1 eV lower for 8 of 129 structures and as much higher for 1 (by at most 1.2 eV, or 11% of that one's binding against free atoms). It found 6 forms that the first hadn't, and missed 3. With a denser mesh (and a metal one layer thicker) or a wider sheet, the binding per atom of 12 clusters of four against free atoms moved by at most 0.09 eV (2%). Heaped less flat moved by at most 0.11 eV (10% of its mean size), but for one case whose new search missed the lowest heap, by 2.0 eV."], "members": [{"member": "2 atoms", "note": "A reacted structure lies 0.4 eV lower in r²SCAN+rVV10. In PBEsol and rev-vdW-DF2 its lone adatom is another, from a wider search. Its own record lists doubts.", "r²SCAN+rVV10": -0.27, "PBEsol": 0.05, "rev-vdW-DF2": -0.23, "HSE06+D3(BJ)": -0.29}, {"member": "5 atoms", "note": "Its flat form's atoms differ in height by 1.5 Å, so that form isn't a level layer. Its heaped form reaches 1.5 Å deeper than the flat one, into the surface or a hollow of it, and so isn't a mound on top. A reacted structure lies 2.0 eV lower in r²SCAN+rVV10. In PBEsol and rev-vdW-DF2 its lone adatom is another, from a wider search. Its own record lists doubts.", "r²SCAN+rVV10": -0.78, "PBEsol": -1.36, "rev-vdW-DF2": -1.31}, {"member": "6 atoms", "note": "Its flat form's atoms differ in height by 2.2 Å, so that form isn't a level layer. Its heaped form reaches 1.1 Å deeper than the flat one, into the surface or a hollow of it, and so isn't a mound on top. A reacted structure lies 3.0 eV lower in r²SCAN+rVV10. In PBEsol and rev-vdW-DF2 its lone adatom is another, from a wider search. Its own record lists doubts.", "r²SCAN+rVV10": -1.44, "PBEsol": -1.8, "HSE06+D3(BJ)": -1.79}], "agreement": {"margin": 0.05, "all methods": {"on_each_member's_sign": {"agree": 2, "disagree": 0, "too_close_to_tell": 1}, "on_each_pair's_order": {"agree": 3, "disagree": 0}}, "PBEsol against r²SCAN+rVV10": {"on_each_member's_sign": {"agree": 2, "disagree": 0, "too_close_to_tell": 1}, "on_each_pair's_order": {"agree": 3, "disagree": 0}, "mean_difference": -0.207, "mean_absolute_difference_as_percent_of_the_mean_size": 50.6, "mean_absolute_difference_in_changes_between_members_as_percent_of_their_mean_size": 76.9}, "rev-vdW-DF2 against r²SCAN+rVV10": {"on_each_member's_sign": {"agree": 2, "disagree": 0}, "on_each_pair's_order": {"agree": 1, "disagree": 0}, "mean_difference": -0.245, "mean_absolute_difference_as_percent_of_the_mean_size": 54.3, "mean_absolute_difference_in_changes_between_members_as_percent_of_their_mean_size": 111.8}, "HSE06+D3(BJ) against r²SCAN+rVV10": {"on_each_member's_sign": {"agree": 2, "disagree": 0}, "on_each_pair's_order": {"agree": 1, "disagree": 0}, "mean_difference": -0.185, "mean_absolute_difference_as_percent_of_the_mean_size": 21.6, "mean_absolute_difference_in_changes_between_members_as_percent_of_their_mean_size": 28.2}}}, {"quantity": "binding of the last atom, against a lone adatom, in eV", "methods_and_checks": ["Slab DFT in our DFT code, on the lowest flat and heaped clusters that a search with learned potentials and DFT found. Each semilocal method relaxed those, and any hybrid's or VASP's values are single points. A positive binding is a gain. One that breaks or much stretches a bond of the slab counts as reacted, and is used only where no other was found, or where most clusters react. A cluster is heaped if an atom sits on top of others, or stands over 1.2 Å above one and clearly further from the slab, so an upright one counts. Any other is called flat, and can be tilted, puckered or even three-dimensional. Either may be a saddle. This method missed our own marks against measurements. In r²SCAN+rVV10, dimers' binding on metals had a median error of 47% (0.09 eV; always guessing the measured median gives 34%), too strong in 6 of 14, with the right sign in 10 of 11 changes over 0.1 eV. Lone atoms' binding, nearly all on metals, had a median error of 26% (0.53 eV; always guessing the measured median gives 15%), too strong in 21 of 26, with the right sign in 48 of 62 changes over 0.1 eV. Whether the flat cluster of six is the lower gave the observed wetting in 50 of 59 pairs, and wrongly said 'wets' in 9 and 'does not wet' in 0, while guessing that metals alone are wetted gets 50. No nitride, silica or passivated face was among these. The search can miss a form's lowest cluster, and the slab, its mesh or a sheet's cell can be too small. A search of twice the effort from another seed, on 25 random pairs whose surface mostly stays intact, ended over 0.1 eV lower for 8 of 129 structures and as much higher for 1 (by at most 1.2 eV, or 11% of that one's binding against free atoms). It found 6 forms that the first hadn't, and missed 3. With a denser mesh (and a metal one layer thicker) or a wider sheet, the binding per atom of 12 clusters of four against free atoms moved by at most 0.09 eV (2%). Heaped less flat moved by at most 0.11 eV (10% of its mean size), but for one case whose new search missed the lowest heap, by 2.0 eV."], "members": [{"member": "2 atoms", "note": "A reacted structure lies 0.4 eV lower in r²SCAN+rVV10. In PBEsol and rev-vdW-DF2 its lone adatom is another, from a wider search. Its own record lists doubts.", "r²SCAN+rVV10": 1.0, "PBEsol": 1.28, "rev-vdW-DF2": 1.06, "HSE06+D3(BJ)": 0.88}, {"member": "3 atoms", "note": "Its flat form's atoms differ in height by 1.2 Å, so that form isn't a level layer. In PBEsol and rev-vdW-DF2 its lone adatom is another, from a wider search. Its own record lists doubts.", "r²SCAN+rVV10": 2.58, "PBEsol": 2.68}, {"member": "6 atoms", "note": "Its flat form's atoms differ in height by 2.2 Å, so that form isn't a level layer. Its heaped form reaches 1.1 Å deeper than the flat one, into the surface or a hollow of it, and so isn't a mound on top. A reacted structure lies 3.0 eV lower in r²SCAN+rVV10. In PBEsol and rev-vdW-DF2 its lone adatom is another, from a wider search. Its own record lists doubts.", "r²SCAN+rVV10": 0.93, "PBEsol": 1.21}], "agreement": {"margin": 0.05, "all methods": {"on_each_member's_sign": {"agree": 3, "disagree": 0}, "on_each_pair's_order": {"agree": 3, "disagree": 0}}, "PBEsol against r²SCAN+rVV10": {"on_each_member's_sign": {"agree": 3, "disagree": 0}, "on_each_pair's_order": {"agree": 3, "disagree": 0}, "mean_difference": 0.22, "mean_absolute_difference_as_percent_of_the_mean_size": 14.6, "mean_absolute_difference_in_changes_between_members_as_percent_of_their_mean_size": 10.9}}}, {"quantity": "energy per atom over the bulk metal, in eV", "methods_and_checks": ["Slab DFT in our DFT code, on the lowest flat and heaped clusters that a search with learned potentials and DFT found. Each semilocal method relaxed those, and any hybrid's or VASP's values are single points. A positive binding is a gain. One that breaks or much stretches a bond of the slab counts as reacted, and is used only where no other was found, or where most clusters react. A cluster is heaped if an atom sits on top of others, or stands over 1.2 Å above one and clearly further from the slab, so an upright one counts. Any other is called flat, and can be tilted, puckered or even three-dimensional. Either may be a saddle. This method missed our own marks against measurements. In r²SCAN+rVV10, dimers' binding on metals had a median error of 47% (0.09 eV; always guessing the measured median gives 34%), too strong in 6 of 14, with the right sign in 10 of 11 changes over 0.1 eV. Lone atoms' binding, nearly all on metals, had a median error of 26% (0.53 eV; always guessing the measured median gives 15%), too strong in 21 of 26, with the right sign in 48 of 62 changes over 0.1 eV. Whether the flat cluster of six is the lower gave the observed wetting in 50 of 59 pairs, and wrongly said 'wets' in 9 and 'does not wet' in 0, while guessing that metals alone are wetted gets 50. No nitride, silica or passivated face was among these. The search can miss a form's lowest cluster, and the slab, its mesh or a sheet's cell can be too small. A search of twice the effort from another seed, on 25 random pairs whose surface mostly stays intact, ended over 0.1 eV lower for 8 of 129 structures and as much higher for 1 (by at most 1.2 eV, or 11% of that one's binding against free atoms). It found 6 forms that the first hadn't, and missed 3. With a denser mesh (and a metal one layer thicker) or a wider sheet, the binding per atom of 12 clusters of four against free atoms moved by at most 0.09 eV (2%). Heaped less flat moved by at most 0.11 eV (10% of its mean size), but for one case whose new search missed the lowest heap, by 2.0 eV."], "members": [{"member": "2 atoms", "note": "A reacted structure lies 0.4 eV lower in r²SCAN+rVV10. In PBEsol and rev-vdW-DF2 its lone adatom is another, from a wider search. Its own record lists doubts.", "r²SCAN+rVV10": 1.99, "PBEsol": 1.89, "rev-vdW-DF2": 1.86}, {"member": "3 atoms", "note": "Its flat form's atoms differ in height by 1.2 Å, so that form isn't a level layer. In PBEsol and rev-vdW-DF2 its lone adatom is another, from a wider search. Its own record lists doubts.", "r²SCAN+rVV10": 1.3, "PBEsol": 1.21}, {"member": "5 atoms", "note": "Its flat form's atoms differ in height by 1.5 Å, so that form isn't a level layer. Its heaped form reaches 1.5 Å deeper than the flat one, into the surface or a hollow of it, and so isn't a mound on top. A reacted structure lies 2.0 eV lower in r²SCAN+rVV10. In PBEsol and rev-vdW-DF2 its lone adatom is another, from a wider search. Its own record lists doubts.", "r²SCAN+rVV10": 1.4, "PBEsol": 1.26, "rev-vdW-DF2": 1.3}, {"member": "6 atoms", "note": "Its flat form's atoms differ in height by 2.2 Å, so that form isn't a level layer. Its heaped form reaches 1.1 Å deeper than the flat one, into the surface or a hollow of it, and so isn't a mound on top. A reacted structure lies 3.0 eV lower in r²SCAN+rVV10. In PBEsol and rev-vdW-DF2 its lone adatom is another, from a wider search. Its own record lists doubts.", "r²SCAN+rVV10": 1.43, "PBEsol": 1.27}], "agreement": {"margin": 0.04, "all methods": {"on_each_member's_sign": {"agree": 4, "disagree": 0}, "on_each_pair's_order": {"agree": 5, "disagree": 0, "too_close_to_tell": 1}}, "PBEsol against r²SCAN+rVV10": {"on_each_member's_sign": {"agree": 4, "disagree": 0}, "on_each_pair's_order": {"agree": 5, "disagree": 0, "too_close_to_tell": 1}, "mean_difference": -0.122, "mean_absolute_difference_as_percent_of_the_mean_size": 8.0, "mean_absolute_difference_in_changes_between_members_as_percent_of_their_mean_size": 11.9}, "rev-vdW-DF2 against r²SCAN+rVV10": {"on_each_member's_sign": {"agree": 2, "disagree": 0}, "on_each_pair's_order": {"agree": 1, "disagree": 0}, "mean_difference": -0.115, "mean_absolute_difference_as_percent_of_the_mean_size": 6.8, "mean_absolute_difference_in_changes_between_members_as_percent_of_their_mean_size": 5.1}}}]}